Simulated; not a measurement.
{"step": "CH2OH* → CH2* + OH*", "face": "CoSi₂(111)", "method": "r²SCAN+rVV10 single points in two plane-wave PAW programs, our DFT code and VASP 6.6.1 (at 600 eV, mostly on its GW or hard potentials, with real-space projectors and from a rough start in RPBE), on a saddle and the minima on its two sides, as rev-vdW-DF2 made them from a learned potential's path. They share the slab of 108 atoms, the k-mesh and the smearing. Both values are without spin, so that they can be compared. rev-vdW-DF2 found no moment at the saddle, though r²SCAN may have a lower, magnetic state. The minima needn't be the lowest states of the reactants and products, and a star marks what is adsorbed. This tests the programs, and says nothing of the functional's own error.", "bonded": {"before": "C to 1 Co and 1 Si; O to 1 Si", "top": "C to 1 Co and 1 Si; O to 1 Si", "after": "C to 1 Co and 1 Si; O to 1 Si"}, "top_above_the_minimum_before_it_eV": {"our DFT code": 0.066, "VASP": 0.064, "difference": "0.002 eV, of values near zero"}, "top_above_the_minimum_after_it_eV": {"our DFT code": 1.535, "VASP": 1.531, "difference": "0.004 eV, 0.3% of their mean size"}, "run_times": ["r²SCAN+rVV10 single point on a slab in our DFT code, with a search for lower electronic states, 3 runs (113 atoms): 221 to 318 s each on 16 vCPUs (AMD EPYC)."]}